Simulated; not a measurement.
{"series": "The wires of TiSi2 (C49) along [100]", "what_changes": "the diameter, and with it the cross-section's shape and any surplus element", "about": "These values are gathered from the members' own records, and the series may have further members that aren't given here. A pair of members is compared in the methods that have both. The methods disagree on it if two put it in opposite orders, each by more than any stated margin, and it's otherwise too close to tell if one is within that margin. Signs are counted likewise. A percentage is null where the mean size is within the margin. Agreement between methods doesn't show that they're right.", "quantities": [{"quantity": "the ballistic conductance per area along [100], in 1/(fΩ m²)", "methods_and_checks": ["Plane-wave DFT in VASP, for perfect, free-standing cuts through the crystal, relaxed in r²SCAN in their shortest repeat, and scaled to each other method's lattice. Sizes are nominal. The ballistic conductance counts the open channels at 300 K, and isn't a resistivity. It hasn't been checked against measurements."], "members": [{"member": "0.45 nm, of TiSi3", "note": "An atom moved by 1.0 Å from the ideal cut, so this has partly rebuilt itself, and may no longer have the named faces or the crystal's packing. It has moments in r²SCAN, unlike the bulk in these runs. r²SCAN tends to overestimate a metal's moments, so they may be too large or spurious. In RPBE the conductance changes by over half within 0.1 eV of the chemical potential, so a small error in the levels would move it much.", "r²SCAN": 0.722, "PBEsol": 0.842, "RPBE": 0.963}, {"member": "0.55 nm, of Ti2Si4", "note": "It has moments in r²SCAN, unlike the bulk in these runs. r²SCAN tends to overestimate a metal's moments, so they may be too large or spurious. In PBEsol and RPBE the conductance changes by over half within 0.1 eV of the chemical potential, so a small error in the levels would move it much.", "r²SCAN": 0.483, "PBEsol": 0.761, "RPBE": 0.588}, {"member": "0.78 nm, of Ti4Si8", "note": "It has moments in r²SCAN, unlike the bulk in these runs. r²SCAN tends to overestimate a metal's moments, so they may be too large or spurious.", "r²SCAN": 0.433, "PBEsol": 0.473, "RPBE": 0.498}, {"member": "1.04 nm, of Ti7Si14", "r²SCAN": 0.498, "PBEsol": 0.539, "RPBE": 0.506}, {"member": "1.36 nm, of Ti12Si24", "note": "It has moments in r²SCAN, unlike the bulk in these runs. r²SCAN tends to overestimate a metal's moments, so they may be too large or spurious. The methods differ by over half on the largest moment, which is part of their spread. Its moments gain only 8 meV, on few k-points, and weren't checked on denser ones, which removed some such gains in other wires.", "r²SCAN": 0.495, "PBEsol": 0.492, "RPBE": 0.479}, {"member": "1.47 nm, of Ti14Si28", "note": "It has moments in r²SCAN, unlike the bulk in these runs. r²SCAN tends to overestimate a metal's moments, so they may be too large or spurious. The methods differ by over half on the largest moment, which is part of their spread. Its moments gain only 9 meV, on few k-points, and weren't checked on denser ones, which removed some such gains in other wires.", "r²SCAN": 0.284, "PBEsol": 0.301, "RPBE": 0.295}], "agreement": {"margin": 0.01, "all methods": {"on_each_member's_sign": {"agree": 6, "disagree": 0}, "on_each_pair's_order": {"agree": 10, "disagree": 3, "too_close_to_tell": 2}}, "PBEsol against r²SCAN": {"on_each_member's_sign": {"agree": 6, "disagree": 0}, "on_each_pair's_order": {"agree": 12, "disagree": 2, "too_close_to_tell": 1}, "mean_difference": 0.0822, "mean_absolute_difference_as_percent_of_the_mean_size": 17.1, "mean_absolute_difference_in_changes_between_members_as_percent_of_their_mean_size": 71.5}, "RPBE against r²SCAN": {"on_each_member's_sign": {"agree": 6, "disagree": 0}, "on_each_pair's_order": {"agree": 10, "disagree": 3, "too_close_to_tell": 2}, "mean_difference": 0.069, "mean_absolute_difference_as_percent_of_the_mean_size": 15.3, "mean_absolute_difference_in_changes_between_members_as_percent_of_their_mean_size": 68.0}}}, {"quantity": "the excess energy over the bulk and any surplus element, for the nominal surface, in J/m²", "methods_and_checks": ["Plane-wave DFT in VASP, for perfect, free-standing cuts through the crystal, relaxed in r²SCAN in their shortest repeat, and scaled to each other method's lattice. Sizes are nominal. The ballistic conductance counts the open channels at 300 K, and isn't a resistivity. It hasn't been checked against measurements."], "members": [{"member": "0.45 nm, of TiSi3", "note": "An atom moved by 1.0 Å from the ideal cut, so this has partly rebuilt itself, and may no longer have the named faces or the crystal's packing. It has moments in r²SCAN, unlike the bulk in these runs. r²SCAN tends to overestimate a metal's moments, so they may be too large or spurious. In RPBE the conductance changes by over half within 0.1 eV of the chemical potential, so a small error in the levels would move it much.", "r²SCAN": 2.11, "PBEsol": 2.3, "RPBE": 1.83}, {"member": "0.55 nm, of Ti2Si4", "note": "It has moments in r²SCAN, unlike the bulk in these runs. r²SCAN tends to overestimate a metal's moments, so they may be too large or spurious. In PBEsol and RPBE the conductance changes by over half within 0.1 eV of the chemical potential, so a small error in the levels would move it much.", "r²SCAN": 2.21, "PBEsol": 2.36, "RPBE": 1.89}, {"member": "0.78 nm, of Ti4Si8", "note": "It has moments in r²SCAN, unlike the bulk in these runs. r²SCAN tends to overestimate a metal's moments, so they may be too large or spurious.", "r²SCAN": 2.11, "PBEsol": 2.3, "RPBE": 1.81}, {"member": "1.04 nm, of Ti7Si14", "r²SCAN": 1.88, "PBEsol": 2.08, "RPBE": 1.6}, {"member": "1.36 nm, of Ti12Si24", "note": "It has moments in r²SCAN, unlike the bulk in these runs. r²SCAN tends to overestimate a metal's moments, so they may be too large or spurious. The methods differ by over half on the largest moment, which is part of their spread. Its moments gain only 8 meV, on few k-points, and weren't checked on denser ones, which removed some such gains in other wires.", "r²SCAN": 1.87, "PBEsol": 2.06, "RPBE": 1.59}, {"member": "1.47 nm, of Ti14Si28", "note": "It has moments in r²SCAN, unlike the bulk in these runs. r²SCAN tends to overestimate a metal's moments, so they may be too large or spurious. The methods differ by over half on the largest moment, which is part of their spread. Its moments gain only 9 meV, on few k-points, and weren't checked on denser ones, which removed some such gains in other wires.", "r²SCAN": 1.96, "PBEsol": 2.14, "RPBE": 1.68}], "agreement": {"margin": 0.03, "all methods": {"on_each_member's_sign": {"agree": 6, "disagree": 0}, "on_each_pair's_order": {"agree": 13, "disagree": 0, "too_close_to_tell": 2}}, "PBEsol against r²SCAN": {"on_each_member's_sign": {"agree": 6, "disagree": 0}, "on_each_pair's_order": {"agree": 13, "disagree": 0, "too_close_to_tell": 2}, "mean_difference": 0.183, "mean_absolute_difference_as_percent_of_the_mean_size": 9.1, "mean_absolute_difference_in_changes_between_members_as_percent_of_their_mean_size": 11.0}, "RPBE against r²SCAN": {"on_each_member's_sign": {"agree": 6, "disagree": 0}, "on_each_pair's_order": {"agree": 13, "disagree": 0, "too_close_to_tell": 2}, "mean_difference": -0.29, "mean_absolute_difference_as_percent_of_the_mean_size": 14.3, "mean_absolute_difference_in_changes_between_members_as_percent_of_their_mean_size": 10.2}}}]}